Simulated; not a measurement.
{"film": "amorphous Ga₂O₃", "defect": "one added F", "series": "Added F atoms in amorphous Ga₂O₃, from site to site", "method": "Plane-wave PAW DFT in our DFT code, at the one k-point (¼, ¼, ¼) and at the film's own fixed lattice. r²SCAN found the structures, with the middle of a smooth cutoff at 330 eV in the searches and then at 540 eV. HSE06, DD-PBE0 and HISS are single points at those structures, at 510 eV. DD-PBE0 has 1/ε∞ = 0.307 of exact exchange, by the film's calculated ε∞, and HISS is a double range-separated hybrid. An even number of electrons was relaxed without spin, and then tested for a lower magnetic state in r²SCAN, but not in the hybrids. \"HSE06, relaxed\" is no single point, but has each structure converged again in HSE06. At each charge DFT relaxed starting structures about the site. Where a first round of those gave a form of the wanted sort, with an even number of electrons, a learned potential proposed more. The lowest form of that sort was taken, which needn't be the lowest in the cell. Where hops were searched, it then settled, step by step, into any lower minimum that it reaches with its charge kept, either over less than 0.2 eV or, if that minimum is no hop away, by a way no higher than its lowest hop. The film wasn't annealed about it. Only the ion F⁻ was searched, between the film's atoms or in the place of an O that it pushes out. The first starts lay within about 3.5 Å of the chosen O, and were followed wherever they relaxed to. A hop moves the defect by over 1.5 Å, or changes which anions are bonded to each other. It keeps its charge all the way, and in r²SCAN has a barrier back of at least 0.15 eV. Ways on which the charge leaves for a band weren't aimed at, and don't count. A move of under 2.5 Å counts only if the ion both loses a metal and gains one. Changing places with an O was hardly searched. A hop may only cross the void that it's in, and leaving that can take several times as much, so the lowest doesn't show how mobile it is. A hop's barrier is r²SCAN's highest saddle over the start, with no zero-point energy or correction for images. Where it has several, those within 0.1 eV of that one were tested too, and some lower ones, as where its prefactor is large. Its rate adds the waiting time over any of them that lengthens the wait by a quarter or more in some method. An untested one may still be the slowest. A rate is along that one way, and counts no time in any minimum but the start. A hop's end may fall further. A single hop may be undone, so these aren't the activation energies of diffusion. Climbing-image nudged elastic bands (NEBs) ran towards the likeliest neighbouring minima. A saddle was sought at each hump, and any that converged was relaxed down both sides, until saddles, or NEBs with no hump, joined the two ends, or a few rounds had run. The lowest hops found are given, with each sort of end in turn. Rates are from harmonic transition-state theory with quantum modes and no thermal expansion, times Skodje and Truhlar's tunnelling factor for a parabolic barrier. A prefactor is one saddle's rate divided by exp(−barrier/kT), so it includes the zero-point energy, which the barrier leaves out. Every method's rate has r²SCAN's prefactor, in which any other mode within 15 cm⁻¹ of zero counts as 15. The modes are the whole cell's, at the lower cutoff. Structures and charges are r²SCAN's. A way that was still unjoined after a few rounds of NEBs was dropped, unless those put it under every joined hop, in which case more were run. In, Ga and Zn count as bonded to O, F or N within 2.65, 2.35 and 2.5 Å, and to Cl within 0.35 more. Two anions are bonded within 2.1 Å, or 2.3 with Cl. A metal's count of O leaves out an added O₂. Its bond to O is broken or made if it passes that length by 0.15 Å on both sides.", "film's_making": "The film is modelled by 8 cubic, periodic and stoichiometric cells of 180 atoms, with no surface and no hydrogen of their own. A learned potential cooled each from a melt, at 10 K/ps from 1,900 to 700 K, at no pressure. r²SCAN relaxed the cells to zero pressure, though a cube keeps a shear stress of about 1 GPa, and aged them: it put a vacancy (neutral, and +2) or a proton at each O, or a hydride beside each metal atom, relaxed, undid that and relaxed again, and kept any form that was over 0.04 eV lower with no O–O or metal–metal bond. A wider search can still find lower ones. A sputtered or ALD film isn't made so, and its structure may differ.", "known_errors": "At 14 sites of seven such defects in two compositions, r²SCAN's search was repeated with about twice the starts and paths. Two, of F and Cl in an O's place, found lower starts and hadn't ended. Of the others' 14 lowest barriers, eight stayed within 0.05 eV, and six fell, by 3 to 23%, so a lower hop is often missed. Converged again in cells four times as large, in r²SCAN at the lower cutoff, 13 barriers moved by 0.06 eV (root mean square; 4% of their mean), and one of them by about 20%. Another, which moves 26 atoms, didn't converge there. At the same structures, 94 r²SCAN barriers, none of them O₂'s, differed in VASP by 0.05 eV (root mean square; 4% of their mean), and the oxide ion's by 9%. Against the RPA at the same structures, 131 barriers of F, Cl, N₂ and the oxide ion differed by 8% in r²SCAN, 4% in HSE06, 5% in DD-PBE0 and 14% in HISS (root mean squares, over their mean of 1.3 eV). These defects' prefactors weren't tested, and nor was the harmonic approximation.", "lab_check": "We know of no measured barrier or rate that is surely this defect's, so these values are unchecked.", "cell": {"atoms": "Ga72 O108", "side_Å": 12.74, "film's_density_g/cm³": 5.26}, "site": "cell 3, site 144, an O that was chosen at random, apart from its cell's others", "charges": [{"charge": "−1", "start": {"it_is": "a fluoride ion", "its_anions": [{"atom": "F", "its_metals_(and_how_many_O_each_has)": "Ga at 2.03 Å (5 O), Ga at 2.06 Å (5 O), Ga at 2.29 Å (5 O)", "Bader_charge_e": -0.82}]}, "search": "21 relaxations at neighbouring places, 28 NEBs and 15 saddles, some of which may be the same", "hops": [{"hop": "F moves to another place", "its_move_Å": 3.47, "its_metals": {"kept": "none", "lost": "Ga3", "gained": "Ga2"}, "saddles_on_the_way": 2, "film's_change": {"furthest_move": "F by 3.47 Å", "move_over_0.5_Å": "1 F and 3 O", "bonds_broken": "2 Ga–O"}, "saddle": {"its_unstable_mode_moves_most": "F", "its_anions": [{"atom": "F", "its_metals_(and_how_many_O_each_has)": "Ga at 1.96 Å (4 O), Ga at 1.96 Å (4 O)", "Bader_charge_e": -0.82}], "atoms_within_3.5_Å_of_the_moving_F_xyz": "F 0.00 0.00 0.00; Ga -1.26 -0.38 1.45; Ga 1.36 0.58 -1.28; O -2.38 0.21 0.13; O 0.22 0.40 2.35; O 1.96 -1.11 -0.98; O -0.65 -1.01 -2.24; O 1.69 1.90 0.08; O 0.16 1.81 -2.09; Ga -2.27 -0.70 -1.49; Ga 0.87 2.06 1.79; O -1.04 -2.16 1.77; Ga 0.62 -2.27 -1.87; O 1.60 -2.06 2.00; O -0.54 3.12 0.94; Ga 2.60 -2.02 0.43; Ga 0.02 3.25 -0.87", "imaginary_wavenumber_cm⁻¹": 47}, "end": {"it_is": "a fluoride ion", "its_anions": [{"atom": "F", "its_metals_(and_how_many_O_each_has)": "Ga at 1.92 Å (4 O), Ga at 2.12 Å (4 O)", "Bader_charge_e": -0.79}]}, "end_over_the_start_eV": {"r²SCAN": 1.35, "HSE06": 1.25, "DD-PBE0": 1.18, "HISS": 1.03, "HSE06, relaxed": 1.25}, "barrier_eV": {"r²SCAN": 1.64, "HSE06": 1.52, "DD-PBE0": 1.44, "HISS": 1.29}, "barrier's_range_across_methods": {"eV": 0.36, "percent_of_their_mean": 24}, "zero-point_change_eV": 0.08, "rates": {"100 °C": {"prefactor_THz": 0.66, "log10_of_the_rate_per_second": {"r²SCAN": -10.3, "HSE06": -8.7, "DD-PBE0": -7.6, "HISS": -5.5}, "range_in_decades": 4.8}, "250 °C": {"prefactor_THz": 1.1, "log10_of_the_rate_per_second": {"r²SCAN": -3.8, "HSE06": -2.6, "DD-PBE0": -1.8, "HISS": -0.3}, "range_in_decades": 3.4}, "400 °C": {"prefactor_THz": 1.4, "log10_of_the_rate_per_second": {"r²SCAN": -0.1, "HSE06": 0.8, "DD-PBE0": 1.4, "HISS": 2.5}, "range_in_decades": 2.7}}, "notes": ["At the saddle, a run in relaxed HSE06 failed."]}, {"hop": "F moves to another place", "its_move_Å": 3.52, "its_metals": {"kept": "none", "lost": "Ga3", "gained": "Ga3"}, "saddles_on_the_way": 2, "film's_change": {"furthest_move": "F by 3.52 Å", "move_over_0.5_Å": "1 F and 1 O", "bonds_broken": "1 Ga–O"}, "saddle": {"its_unstable_mode_moves_most": "F", "its_anions": [{"atom": "F", "its_metals_(and_how_many_O_each_has)": "Ga at 2.04 Å (4 O), Ga at 2.27 Å (4 O), Ga at 2.29 Å (4 O)", "Bader_charge_e": -0.81}], "atoms_within_3.5_Å_of_the_moving_F_xyz": "F 0.00 0.00 0.00; Ga -1.14 -1.59 0.58; Ga -0.91 1.47 1.47; Ga 1.98 0.14 1.15; O 0.38 -2.39 -0.26; O 0.95 1.61 1.58; O -1.75 -0.22 1.74; O 2.75 0.09 -0.52; Ga 1.96 -0.98 -1.87; O -0.39 2.45 -1.57; O -2.03 -1.99 -0.98; O -2.06 0.49 -2.35; O 1.29 0.47 -2.89; Ga -2.26 2.00 -1.17; O -2.08 2.56 0.58; Ga -0.48 0.94 -3.18", "imaginary_wavenumber_cm⁻¹": 117}, "end": {"it_is": "a fluoride ion", "its_anions": [{"atom": "F", "its_metals_(and_how_many_O_each_has)": "Ga at 2.04 Å (4 O), Ga at 2.10 Å (5 O), Ga at 2.17 Å (4 O)", "Bader_charge_e": -0.81}]}, "end_over_the_start_eV": {"r²SCAN": 0.65, "HSE06": 0.63, "DD-PBE0": 0.64, "HISS": 0.64, "HSE06, relaxed": 0.63}, "barrier_eV": {"r²SCAN": 1.95, "HSE06": 1.88, "DD-PBE0": 1.85, "HISS": 1.78, "HSE06, relaxed": 1.87}, "barrier's_range_across_methods": {"eV": 0.16, "percent_of_their_mean": 9}, "zero-point_change_eV": 0.03, "other_saddles_that_slow_it": [{"over_r²SCAN's_highest_eV": {"r²SCAN": -0.18, "HSE06": -0.22, "DD-PBE0": -0.26, "HISS": -0.3}, "imaginary_wavenumber_cm⁻¹": 81, "zero-point_change_eV": 0.07, "prefactor_THz": {"100 °C": 0.86, "250 °C": 1.4, "400 °C": 1.7}}], "rates": {"100 °C": {"prefactor_THz": 190.0, "log10_of_the_rate_per_second": {"r²SCAN": -12.3, "HSE06": -11.2, "DD-PBE0": -10.8, "HISS": -9.8, "HSE06, relaxed": -11.0}, "range_in_decades": 2.4}, "250 °C": {"prefactor_THz": 280.0, "log10_of_the_rate_per_second": {"r²SCAN": -5.0, "HSE06": -4.0, "DD-PBE0": -3.6, "HISS": -2.8, "HSE06, relaxed": -3.9}, "range_in_decades": 2.1}, "400 °C": {"prefactor_THz": 330.0, "log10_of_the_rate_per_second": {"r²SCAN": -1.0, "HSE06": -0.3, "DD-PBE0": 0.1, "HISS": 0.9, "HSE06, relaxed": -0.2}, "range_in_decades": 1.9}}, "notes": ["Its rates count the other saddle given too, while the barrier and the prefactor beside them are those of r²SCAN's highest alone. A height over it is from single points at both saddles, as the search left them, with spin tested only at a narrow gap. Relaxed HSE06 takes HSE06's."]}], "barriers_of_the_other_hops_that_were_found,_in_r²SCAN_at_the_lower_cutoff_eV": [2.01, 2.76]}], "note_on_the_runs": "A run of rough relaxations has up to four, with the time of all and the steps of the longest.", "run_times": ["rough r²SCAN relaxations of a search, in our DFT code, 6 runs (181 atoms): 228 to 526 s each on 4 vCPUs (AMD EPYC, Intel Xeon).", "rough r²SCAN bands, with their saddles and descents, in our DFT code, 28 runs (181 atoms): 216 to 3,980 s each on 4 vCPUs (AMD EPYC, Intel Xeon).", "r²SCAN saddle search and single point, in our DFT code, 2 runs (181 atoms): 284 to 297 s each on 8 vCPUs (AMD EPYC).", "single points in HSE06, DD-PBE0, HISS, with the search for lower states, in our DFT code, 4 runs (181 atoms): 45 to 52 s each on one H100.", "r²SCAN relaxation and single point, in our DFT code, 2 runs (181 atoms): 239 to 328 s each on 8 vCPUs (AMD EPYC, Intel Xeon).", "HSE06 relaxation and single point, in our DFT code, 2 runs (181 atoms): 24 to 25 s each on one H100.", "the whole cell's rough r²SCAN force constants, by finite differences, in our DFT code, 5 runs (181 atoms): 227 to 274 s each on one H100.", "HSE06 saddle search and single point, in our DFT code (181 atoms): 31 s on one H100.", "single points in r²SCAN, HSE06, DD-PBE0, HISS, with the search for lower states, in our DFT code, 4 runs (181 atoms): 51 to 71 s each on one H100."]}